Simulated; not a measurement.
{"material": "Immm Ti₃B₄(001) on F-43m BN(110)", "family": "metals on semiconductors and insulators", "design": {"substrate": "BN F-43m", "film": "Ti3B4", "fit": 1}, "method": "One abrupt interface between two stoichiometric slabs in vacuum, at 0 K, with the film strained to the substrate. The bulk runs that line the slabs up are on that build too, but HSE06's edges are from an earlier one, and keep the places that they have there against the middle of r²SCAN+rVV10's gap. Indices are on the axes of each space group's standard setting. Each crystal was relaxed beforehand in r²SCAN+rVV10 in VASP. The learned potential PET-MAD ranked its faces and endings, and with D3 chose the arrangement, and but for magnetic metals and some other magnets set the film's thinning and inner displacements and each slab's far face, which DFT holds as they are. On earlier builds of our DFT code (PAW, 480 eV, dipole correction), r²SCAN+rVV10 first relaxed up to 6 Å on each side of the interface, and the same atoms of each slab alone, for up to three pairs of endings. The values are those of the pair with the highest work of separation less the cost of its two cuts, which is the potential's less what the bare slabs gain in DFT. Band edges are those of the unstrained bulk crystals in HSE06, plus any spin–orbit shift, lined up by the atoms' potentials in each slab's middle, and followed to the interface along any field there.", "check_against_measurements": {"summary": "The barriers were compared with published measurements on 249 pairs, whatever face was measured and with a pair's two barriers related by its measured gap, and were 0.45 eV off for electrons and 0.53 for holes (root mean square), with the largest misses on wide gaps. Their differences between two substrates under one metal beat predicting none, though for electrons only narrowly without the gaps of over 5 eV, but those between two metals on one substrate didn't: they were 0.44 eV off against 0.38, though 70% of those measured at 0.2 eV or more had the right sign. The works were compared with those of 62 pairs, mostly from liquid drops on ceramics or glass and then raised by 28% (the median by which the solid metals' calculated surface energies exceed their liquids' measured surface tensions), and were 0.76 J/m² too high on average, most of all on nitrides, SiC and diamond, and their differences were worse than predicting none (1.04 against 0.54 J/m²). The dipole is unchecked. Where two metals' barriers were calculated to differ by 0.65 eV or more, the measured difference was typically a third of that, so a ranking of metals is the calculation's, and may not hold in real contacts. The 25 electron barriers that were calculated at 0.6 eV or less, with 1.5 eV or more for holes, were 0.5 eV too low on average. About a fifth of the library was added after this comparison: most of its magnets, ordered alloys and semimetals, every crystal of over 24 atoms, and those with Pr, Nd or a noble gas. Eleven electron barriers with those metals, seven of them Cr's, were then 0.77 eV off, or 0.43 without Cr on BN, which was 2.2 eV too low. Three more were stopped unfinished.", "properties": {"electron barrier": {"bar": "missed, with an error in a change of substrate of 0.63 eV, against a bar of 0.40 and 1.31 for predicting no change", "least_change_taken_as_resolved": "0.65 eV"}, "hole barrier": {"bar": "missed, with an error in a change of substrate of 0.80 eV, against a bar of 0.40 and 1.71 for predicting no change", "least_change_taken_as_resolved": "0.8 eV"}}, "failed": {"a barrier's change between two metals on one substrate": "an error of 0.44 eV, against a bar of 0.40 and 0.38 for predicting no change", "work of separation": "an error in a change of 1.04 J/m², against a bar of 0.45 and 0.54 for predicting no change"}}, "known_limit": "Against measurements of liquid metals on crystals with a gap, this method's works of separation did worse than predicting no change. They are those of ideal, clean faces, and can be many times the measured ones, above all on diamond, SiC and nitrides. Our DFT code often warns that a k-mesh, which is shifted off Γ, lacks the crystal's symmetry. For 107 bulk crystals with that warning, the HSE06 gaps were within 0.1 eV of VASP's. Its effect on the slabs is untested.", "warnings": ["Nothing tests how far the two crystals would react in time, or whether this interface could be grown. Other faces, endings or oxygen contents can give very different values."], "caution": "Some of these results are doubtful; see the notes after them.", "substrate": {"formula": "BN", "space_group": "F-43m", "lattice_lengths_A": [3.611, 3.611, 3.611], "face": "(110)", "cells_in_the_ending": 1, "outer_planes_before_relaxing": "BN, BN at 1.3 Å, BN at 2.6 Å", "on_the_relaxed_bare_face": "each element's outermost atom lies at a depth of 0.0 Å for N and 0.2 Å for B", "hse06_gap_eV": 5.79, "r2scan_rvv10_gap_without_spin_orbit_coupling_eV": 4.95, "spin_orbit_coupling_included": false, "bare_ionisation_energy_eV": 7.97, "bare_electron_affinity_eV": 2.18}, "film": {"formula": "Ti3B4", "space_group": "Immm", "lattice_lengths_A": [3.033, 3.254, 13.715], "face": "(001)", "cells_in_the_ending": 1, "outer_planes_before_relaxing": "Ti, B at 0.7 Å, B at 1.7 Å, Ti at 2.5 Å", "on_the_relaxed_bare_face": "each element's outermost atom lies at a depth of 0.0 Å for Ti and 0.8 Å for B", "note": "The lattice lengths are the unstrained crystal's, and the bare levels the strained film's.", "bare_work_function_eV": 4.08}, "fit": "6 cells of Ti₃B₄(001) on 6 of BN(110), with [010] along [1-1-1], in 55.3 Å² and 216 atoms; the film is strained by −2.8% and −3.9% in the plane and +1.5% along its normal", "values": {"electron_barrier_eV": 2.62, "hole_barrier_eV": 3.17, "work_of_separation_J_per_m2": 2.12, "shortest_distance_across_A": 2.01, "interface_dipole_eV": -0.72}, "standard_errors": {}, "definitions": {"electron_barrier_eV": "The substrate's conduction edge less the Fermi level.", "hole_barrier_eV": "The Fermi level less the substrate's valence edge.", "work_of_separation_J_per_m2": "The energy to part the interface into two relaxed slabs, with the film still strained.", "shortest_distance_across_A": "The shortest distance between an atom of the substrate and one of the film.", "interface_dipole_eV": "How far joining raises the film's levels against the substrate's, from where a common vacuum level puts them."}, "search": ["the learned potential PET-MAD, with D3's dispersion, relaxed 32 placings, and has a work of separation of 2.84 J/m² for this one", "BN ends, before relaxing and in one cell of its face, in BN, BN at 1.3 Å, BN at 2.6 Å", "Ti₃B₄ ends, before relaxing and in one cell of its face, in Ti, B at 0.7 Å, B at 1.7 Å, Ti at 2.5 Å"], "other_endings": [], "bonding": "shortest distance across 2.01 Å (Ti–N, the film's atom first); contacts within 1.17 times their covalent radii and 0.7 Å of both atoms' shortest: Ti–N 18.1 per nm² at 2.01–2.67 Å, Ti–B 16.3 per nm² at 2.25–2.77 Å", "structure": {"cell_A": [[5.106, 3.611, 0.0], [-5.106, 7.221, 0.0], [0.0, 0.0, 40.32]], "symbols": "B N B N B N B N B N B N B N B N B N B N B N B N B N B N B N B N B N B N B N B N B N B N B N B N B N B N B N B N B N B N B N B N B N B N B N B N B N B N B N B N B N B N B N B N B N B N B N B N B N B N B N B N B N B N B N B N B N B N B N B N B N B N B N B N B N B N Ti B B Ti B B Ti Ti B B Ti B B Ti Ti B B Ti B B Ti Ti B B Ti B B Ti Ti B B Ti B B Ti Ti B B Ti B B Ti Ti B B Ti B B Ti Ti B B Ti B B Ti Ti B B Ti B B Ti Ti B B Ti B B Ti Ti B B Ti B B Ti Ti B B Ti B B Ti", "substrate_atoms": 132, "positions_from_the_learned_potential_A": [[-2.55, 7.03, 6.99], [-1.28, 6.38, 6.77], [-1.28, 5.41, 8.0], [-2.55, 4.53, 8.01], [2.55, 7.22, 9.34], [-1.28, 6.32, 9.32], [-1.28, 5.42, 10.59], [-2.55, 4.51, 10.59], [-2.55, 7.22, 11.86], [-1.28, 6.32, 11.86], [-1.28, 5.42, 13.14], [-2.55, 4.51, 13.14], [-2.55, 3.61, 14.42], [-1.28, 6.32, 14.42], [-1.28, 5.42, 15.69], [-2.55, 4.51, 15.69], [2.55, 7.23, 16.95], [-1.28, 6.32, 16.97], [-1.29, 5.42, 18.26], [-2.56, 4.54, 18.25], [2.55, 7.12, 19.38], [-1.27, 6.33, 19.48], [2.55, 3.42, 6.99], [3.83, 2.76, 6.77], [-1.28, 9.02, 8.0], [-2.55, 8.14, 8.01], [-2.55, 7.22, 9.34], [-1.28, 9.93, 9.32], [-1.28, 9.03, 10.59], [-2.55, 8.12, 10.59], [2.55, 3.61, 11.86], [-1.28, 9.93, 11.86], [-1.28, 9.03, 13.14], [-2.55, 8.12, 13.14], [-2.55, 7.22, 14.42], [3.83, 2.71, 14.42], [-1.28, 9.03, 15.69], [-2.55, 8.12, 15.69], [-2.55, 7.22, 16.96], [-1.27, 9.93, 16.98], [-1.27, 9.0, 18.27], [-2.56, 8.14, 18.28], [-2.55, 7.16, 19.54], [3.81, 2.79, 19.54], [-0.0, 3.42, 6.99], [1.28, 2.76, 6.77], [1.28, 1.8, 8.0], [-0.0, 0.92, 8.01], [0.0, 10.83, 9.34], [1.28, 2.71, 9.32], [1.28, 1.81, 10.59], [0.0, 0.9, 10.59], [-0.0, 3.61, 11.86], [1.28, 2.71, 11.86], [1.28, 1.81, 13.14], [0.0, 0.9, 13.14], [5.11, 3.61, 14.42], [1.28, 2.71, 14.42], [1.28, 1.81, 15.69], [0.0, 0.9, 15.69], [-5.1, 7.21, 16.93], [1.28, 2.71, 16.98], [1.29, 1.8, 18.23], [0.01, 0.94, 18.23], [-0.0, 10.72, 19.29], [1.3, 2.8, 19.56], [-0.0, 7.03, 6.99], [1.28, 6.38, 6.77], [1.28, 5.41, 8.0], [-0.0, 4.53, 8.01], [0.0, 3.61, 9.34], [1.28, 6.32, 9.32], [1.28, 5.42, 10.59], [0.0, 4.51, 10.59], [-0.0, 7.22, 11.86], [1.28, 6.32, 11.86], [1.28, 5.42, 13.14], [0.0, 4.51, 13.14], [0.0, 3.61, 14.42], [1.28, 6.32, 14.42], [1.28, 5.42, 15.69], [-0.0, 4.51, 15.69], [-0.0, 3.61, 16.94], [1.27, 6.32, 16.97], [1.28, 5.42, 18.23], [-0.0, 4.53, 18.24], [-0.02, 3.49, 19.34], [1.31, 6.29, 19.5], [-0.0, 10.64, 6.99], [-3.83, 6.38, 6.77], [1.28, 9.02, 8.0], [-0.0, 8.14, 8.01], [0.0, 7.22, 9.34], [-3.83, 6.32, 9.32], [1.28, 9.03, 10.59], [0.0, 8.12, 10.59], [-0.0, 10.83, 11.86], [-3.83, 6.32, 11.86], [1.28, 9.03, 13.14], [-0.0, 8.12, 13.14], [0.0, 7.22, 14.42], [-3.83, 6.32, 14.42], [1.28, 9.03, 15.69], [-0.0, 8.12, 15.69], [-0.0, 7.23, 16.96], [-3.83, 6.32, 16.98], [1.26, 9.03, 18.26], [-0.0, 8.13, 18.27], [0.03, 7.12, 19.48], [-3.87, 6.33, 19.57], [2.55, 7.03, 6.99], [-1.28, 2.76, 6.77], [3.83, 5.41, 8.0], [2.55, 4.53, 8.01], [2.55, 3.61, 9.34], [-1.28, 2.71, 9.32], [3.83, 5.42, 10.59], [2.55, 4.51, 10.59], [2.55, 7.22, 11.86], [-1.28, 2.71, 11.86], [3.83, 5.42, 13.14], [2.55, 4.51, 13.14], [2.55, 3.61, 14.42], [-1.28, 2.71, 14.42], [3.83, 5.42, 15.69], [2.55, 4.51, 15.69], [2.56, 3.6, 16.94], [-1.28, 2.71, 16.96], [-1.27, 1.8, 18.21], [2.56, 4.54, 18.23], [2.56, 3.53, 19.33], [-1.28, 2.72, 19.45], [-0.69, 8.69, 33.55], [4.84, 3.58, 32.79], [1.44, 2.98, 31.89], [3.57, 2.67, 31.0], [1.44, 2.98, 30.1], [2.29, 1.77, 29.19], [2.71, 3.88, 28.43], [4.84, 3.58, 26.65], [-0.69, 8.69, 25.89], [3.56, 2.68, 24.97], [-1.97, 7.79, 24.09], [3.56, 2.67, 23.17], [2.73, 3.89, 22.3], [2.31, 1.77, 21.37], [-3.24, 6.89, 33.55], [2.29, 1.77, 32.79], [3.99, 4.78, 31.89], [1.01, 0.87, 31.0], [3.99, 4.78, 30.1], [4.84, 3.58, 29.19], [0.16, 2.07, 28.43], [2.29, 1.77, 26.65], [-3.24, 6.89, 25.88], [1.01, 0.87, 24.98], [0.59, 9.59, 24.08], [1.02, 0.88, 23.18], [0.17, 2.06, 22.31], [4.88, 3.46, 21.49], [2.72, 3.88, 33.55], [3.14, 5.98, 32.79], [-0.26, 5.38, 31.89], [1.86, 5.08, 31.0], [-0.26, 5.38, 30.1], [0.59, 4.18, 29.19], [1.01, 6.28, 28.43], [3.14, 5.98, 26.65], [2.72, 3.88, 25.88], [1.87, 5.08, 24.97], [1.44, 2.97, 24.07], [1.87, 5.08, 23.18], [1.0, 6.29, 22.39], [0.66, 4.21, 21.47], [0.16, 2.07, 33.55], [0.59, 4.18, 32.79], [2.29, 7.19, 31.89], [-0.69, 3.28, 31.0], [2.29, 7.19, 30.1], [3.14, 5.98, 29.19], [-1.54, 4.48, 28.43], [0.59, 4.18, 26.65], [0.16, 2.07, 25.88], [-0.69, 3.28, 24.96], [3.99, 4.79, 24.07], [-0.68, 3.28, 23.14], [-1.52, 4.5, 22.29], [3.12, 6.04, 21.4], [1.01, 6.29, 33.55], [1.44, 8.39, 32.79], [-1.97, 7.79, 31.89], [0.16, 7.49, 31.0], [-1.96, 7.79, 30.1], [-1.11, 6.59, 29.19], [-0.69, 8.69, 28.43], [1.44, 8.39, 26.65], [1.02, 6.28, 25.89], [0.16, 7.49, 24.99], [-0.27, 5.38, 24.09], [0.16, 7.49, 23.21], [-0.69, 8.68, 22.37], [-1.15, 6.66, 21.45], [-1.54, 4.48, 33.55], [-1.11, 6.59, 32.79], [0.59, 9.59, 31.89], [-2.39, 5.68, 31.0], [0.59, 9.59, 30.1], [1.44, 8.39, 29.19], [-3.24, 6.89, 28.43], [-1.11, 6.59, 26.65], [-1.54, 4.48, 25.88], [-2.39, 5.68, 24.97], [2.3, 7.19, 24.08], [-2.4, 5.67, 23.15], [-3.25, 6.89, 22.37], [1.36, 8.33, 21.34]], "relaxed_positions_A": [[-2.55, 7.03, 6.99], [-1.28, 6.38, 6.77], [-1.28, 5.41, 8.0], [-2.55, 4.53, 8.01], [2.55, 7.22, 9.34], [-1.28, 6.32, 9.32], [-1.28, 5.42, 10.59], [-2.55, 4.51, 10.59], [-2.55, 7.22, 11.86], [-1.28, 6.32, 11.86], [-1.28, 5.42, 13.14], [-2.55, 4.51, 13.14], [-2.55, 3.61, 14.42], [-1.28, 6.32, 14.42], [-1.28, 5.42, 15.69], [-2.55, 4.51, 15.69], [2.55, 7.22, 16.95], [-1.27, 6.32, 16.97], [-1.27, 5.42, 18.28], [-2.56, 4.53, 18.25], [2.57, 7.07, 19.31], [-1.27, 6.31, 19.48], [2.55, 3.42, 6.99], [3.83, 2.76, 6.77], [-1.28, 9.02, 8.0], [-2.55, 8.14, 8.01], [-2.55, 7.22, 9.34], [-1.28, 9.93, 9.32], [-1.28, 9.03, 10.59], [-2.55, 8.12, 10.59], [2.55, 3.61, 11.86], [-1.28, 9.93, 11.86], [-1.28, 9.03, 13.14], [-2.55, 8.12, 13.14], [-2.55, 7.22, 14.42], [3.83, 2.71, 14.42], [-1.28, 9.03, 15.69], [-2.55, 8.12, 15.69], [-2.54, 7.22, 16.99], [-1.27, 9.92, 16.97], [-1.28, 8.99, 18.29], [-2.56, 8.13, 18.28], [-2.55, 7.18, 19.58], [3.83, 2.78, 19.55], [-0.0, 3.42, 6.99], [1.28, 2.76, 6.77], [1.28, 1.8, 8.0], [-0.0, 0.92, 8.01], [0.0, 10.83, 9.34], [1.28, 2.71, 9.32], [1.28, 1.81, 10.59], [0.0, 0.9, 10.59], [0.0, 3.61, 11.86], [1.28, 2.71, 11.86], [1.28, 1.81, 13.14], [0.0, 0.9, 13.14], [5.11, 3.61, 14.42], [1.28, 2.71, 14.42], [1.28, 1.81, 15.69], [0.0, 0.9, 15.69], [-5.09, 7.21, 16.94], [1.28, 2.7, 16.97], [1.3, 1.81, 18.28], [0.02, 0.91, 18.24], [0.01, 10.67, 19.26], [1.31, 2.78, 19.58], [-0.0, 7.03, 6.99], [1.28, 6.38, 6.77], [1.28, 5.41, 8.0], [-0.0, 4.53, 8.01], [0.0, 3.61, 9.34], [1.28, 6.32, 9.32], [1.28, 5.42, 10.59], [0.0, 4.51, 10.59], [0.0, 7.22, 11.86], [1.28, 6.32, 11.86], [1.28, 5.42, 13.14], [0.0, 4.51, 13.14], [0.0, 3.61, 14.42], [1.28, 6.32, 14.42], [1.28, 5.42, 15.69], [0.0, 4.51, 15.69], [0.0, 3.61, 16.97], [1.28, 6.32, 16.97], [1.28, 5.4, 18.26], [0.0, 4.52, 18.24], [-0.03, 3.53, 19.43], [1.33, 6.33, 19.52], [-0.0, 10.64, 6.99], [-3.83, 6.38, 6.77], [1.28, 9.02, 8.0], [-0.0, 8.14, 8.01], [0.0, 7.22, 9.34], [-3.83, 6.32, 9.32], [1.28, 9.03, 10.59], [0.0, 8.12, 10.59], [0.0, 10.83, 11.86], [-3.83, 6.32, 11.86], [1.28, 9.03, 13.14], [0.0, 8.12, 13.14], [0.0, 7.22, 14.42], [-3.83, 6.32, 14.42], [1.28, 9.03, 15.69], [0.0, 8.12, 15.69], [-0.0, 7.22, 16.97], [-3.82, 6.32, 16.97], [1.26, 9.01, 18.28], [-0.0, 8.12, 18.27], [0.02, 7.12, 19.5], [-3.87, 6.31, 19.56], [2.55, 7.03, 6.99], [-1.28, 2.76, 6.77], [3.83, 5.41, 8.0], [2.55, 4.53, 8.01], [2.55, 3.61, 9.34], [-1.28, 2.71, 9.32], [3.83, 5.42, 10.59], [2.55, 4.51, 10.59], [2.55, 7.22, 11.86], [-1.28, 2.71, 11.86], [3.83, 5.42, 13.14], [2.55, 4.51, 13.14], [2.55, 3.61, 14.42], [-1.28, 2.71, 14.42], [3.83, 5.42, 15.69], [2.55, 4.51, 15.69], [2.56, 3.59, 16.95], [-1.27, 2.71, 16.96], [-1.27, 1.79, 18.24], [2.56, 4.52, 18.24], [2.56, 3.51, 19.36], [-1.28, 2.71, 19.46], [-0.71, 8.62, 33.59], [4.82, 3.51, 32.84], [1.42, 2.9, 31.93], [3.55, 2.6, 31.05], [1.42, 2.9, 30.15], [2.27, 1.7, 29.23], [2.7, 3.8, 28.47], [4.82, 3.5, 26.69], [-0.71, 8.62, 25.92], [3.55, 2.6, 25.0], [-1.99, 7.71, 24.1], [3.54, 2.6, 23.21], [2.74, 3.83, 22.34], [2.3, 1.69, 21.42], [-3.26, 6.82, 33.59], [2.27, 1.7, 32.84], [3.97, 4.71, 31.93], [0.99, 0.8, 31.05], [3.97, 4.71, 30.15], [4.82, 3.5, 29.23], [0.14, 2.0, 28.47], [2.27, 1.7, 26.69], [-3.26, 6.81, 25.91], [1.0, 0.8, 25.0], [0.57, 9.52, 24.11], [1.0, 0.79, 23.21], [0.14, 1.97, 22.32], [4.84, 3.41, 21.55], [2.7, 3.81, 33.59], [3.12, 5.91, 32.84], [-0.28, 5.31, 31.93], [1.84, 5.01, 31.05], [-0.28, 5.31, 30.15], [0.57, 4.11, 29.23], [0.99, 6.21, 28.47], [3.12, 5.91, 26.69], [2.7, 3.81, 25.91], [1.85, 5.01, 25.0], [1.42, 2.9, 24.08], [1.86, 5.02, 23.22], [0.99, 6.21, 22.39], [0.68, 4.1, 21.48], [0.14, 2.0, 33.59], [0.57, 4.11, 32.84], [2.27, 7.12, 31.93], [-0.71, 3.2, 31.05], [2.27, 7.11, 30.15], [3.12, 5.91, 29.23], [-1.56, 4.41, 28.47], [0.57, 4.11, 26.69], [0.14, 2.0, 25.9], [-0.71, 3.2, 24.98], [3.98, 4.71, 24.09], [-0.69, 3.21, 23.16], [-1.57, 4.41, 22.28], [3.12, 5.96, 21.45], [0.99, 6.21, 33.59], [1.42, 8.32, 32.84], [-1.98, 7.72, 31.93], [0.14, 7.42, 31.05], [-1.98, 7.72, 30.15], [-1.13, 6.51, 29.23], [-0.71, 8.62, 28.47], [1.42, 8.32, 26.69], [0.99, 6.21, 25.91], [0.15, 7.42, 25.01], [-0.29, 5.31, 24.09], [0.14, 7.41, 23.23], [-0.72, 8.6, 22.39], [-1.17, 6.57, 21.48], [-1.56, 4.41, 33.59], [-1.13, 6.51, 32.84], [0.57, 9.52, 31.93], [-2.41, 5.61, 31.05], [0.57, 9.52, 30.15], [1.42, 8.32, 29.23], [-3.26, 6.81, 28.47], [-1.13, 6.51, 26.69], [-1.56, 4.4, 25.9], [-2.41, 5.6, 24.99], [2.27, 7.12, 24.09], [-2.42, 5.59, 23.18], [-3.28, 6.8, 22.38], [1.29, 8.25, 21.38]], "largest_force_eV_per_A": 0.196}, "notes_on_the_results": {"warnings": [""]}, "run_times": ["structure search with the learned potential PET-MAD and D3 (216 atoms): 719 s on 16 vCPUs (AMD EPYC).", "r²SCAN+rVV10 potentials and edges of a bulk crystal in our DFT code (2 atoms): 5 s on 16 vCPUs (AMD EPYC).", "HSE06 band edges of a bulk crystal in our DFT code (2 atoms): 6 s on 16 vCPUs (AMD EPYC).", "r²SCAN+rVV10 relaxation of a slab in our DFT code, 2 runs (132 to 216 atoms): 452 to 2,208 s each on 16 vCPUs (Intel Xeon).", "r²SCAN+rVV10 single point of a slab in our DFT code, 3 runs (84 to 216 atoms): 81 to 641 s each on 16 vCPUs (Intel Xeon).", "r²SCAN+rVV10 relaxation of a slab in our DFT code (84 atoms): 328 s on 16 vCPUs (Intel Xeon).", "r²SCAN+rVV10 single point of a slab in our DFT code (216 atoms): 284 s on 16 vCPUs (Intel Xeon).", "r²SCAN+rVV10 single point of a slab in our DFT code, 3 runs (84 to 132 atoms): 125 to 489 s each on 8 vCPUs (Intel Xeon).", "potentials and band edges of a bulk crystal in our DFT code, in r²SCAN+rVV10 (2 atoms): 10 s on 16 vCPUs (Intel Xeon).", "r²SCAN+rVV10 relaxation of a slab in our DFT code (84 atoms): 167 s on 8 vCPUs (Intel Xeon).", "HSE06 band edges of BN, at listed points and over the zone, in our DFT code (2 atoms): 7 s on 16 vCPUs (AMD EPYC)."]}